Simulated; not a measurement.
{"series": "The 180° wall on (010), with the tetragonal pattern kept and the polar layers in register, moving so that each oxygen stays within its own tetrahedron of cations, in Hf₀.₅Zr₀.₅O₂ (ordered, in planes that alternate along c), with Y in place of Hf, with a charge of −1, at (0, 0, 0) of the non-polar parent's cell", "what_changes": "the biaxial strain", "about": "These values are gathered from the members' own records, and the series may have further members that aren't given here. A pair of members is compared in the methods that have both. The methods disagree on it if two put it in opposite orders, each by more than any stated margin, and it's otherwise too close to tell if one is within that margin. Signs are counted likewise. A percentage is null where the mean size is within the margin. Agreement between methods doesn't show that they're right.", "quantities": [{"quantity": "the defect's binding energy to the wall, in eV", "methods_and_checks": ["Plane-wave PAW DFT at 0 K in the DFT code. The structures are r²SCAN+rVV10's, and the other methods are single points on those, scaled to their own lattices. No measured binding energy was found. In cells of 1.5 to 2.25 times the area, those of 54 cases in wurtzites changed on average by 7% of their mean size (one more took another form), three in PbTiO₃ by 27% and nine in HfO₂ by 23%."], "members": [{"member": "−2%", "note": "At 1 of its places the flat wall was no minimum, and all or part of it moved with no barrier.", "r²SCAN+rVV10": 0.341, "r²SCAN": 0.323, "PBEsol": 0.323, "LDA": 0.361, "HSE06": 0.324}, {"member": "−1%", "note": "At 2 of its places the flat wall was no minimum, and all or part of it moved with no barrier. At its lowest place the wall is partway through a step. Holding it there costs more for a larger area, so the binding depends on the defects' spacing.", "r²SCAN+rVV10": 0.24, "r²SCAN": 0.175, "PBEsol": 0.256, "LDA": 0.409, "HSE06": 0.21}, {"member": "0%", "note": "At its lowest place the wall is partway through a step. Holding it there costs more for a larger area, so the binding depends on the defects' spacing.", "r²SCAN+rVV10": 0.111, "r²SCAN": 0.056, "PBEsol": 0.128, "LDA": 0.255, "HSE06": 0.081}, {"member": "+1%", "r²SCAN+rVV10": 0.005, "r²SCAN": 0.002, "PBEsol": 0.008, "LDA": 0.1, "HSE06": 0.004}], "agreement": {"margin": 0.02, "all methods": {"on_each_member's_sign": {"agree": 3, "disagree": 0, "too_close_to_tell": 1}, "on_each_pair's_order": {"agree": 5, "disagree": 1}}, "r²SCAN against r²SCAN+rVV10": {"on_each_member's_sign": {"agree": 3, "disagree": 0, "too_close_to_tell": 1}, "on_each_pair's_order": {"agree": 6, "disagree": 0}, "mean_difference": -0.0353, "mean_absolute_difference_as_percent_of_the_mean_size": 20.2, "mean_absolute_difference_in_changes_between_members_as_percent_of_their_mean_size": 19.6}, "PBEsol against r²SCAN+rVV10": {"on_each_member's_sign": {"agree": 3, "disagree": 0, "too_close_to_tell": 1}, "on_each_pair's_order": {"agree": 6, "disagree": 0}, "mean_difference": 0.0045, "mean_absolute_difference_as_percent_of_the_mean_size": 7.7, "mean_absolute_difference_in_changes_between_members_as_percent_of_their_mean_size": 10.4}, "LDA against r²SCAN+rVV10": {"on_each_member's_sign": {"agree": 3, "disagree": 0, "too_close_to_tell": 1}, "on_each_pair's_order": {"agree": 5, "disagree": 1}, "mean_difference": 0.107, "mean_absolute_difference_as_percent_of_the_mean_size": 61.4, "mean_absolute_difference_in_changes_between_members_as_percent_of_their_mean_size": 43.6}, "HSE06 against r²SCAN+rVV10": {"on_each_member's_sign": {"agree": 3, "disagree": 0, "too_close_to_tell": 1}, "on_each_pair's_order": {"agree": 6, "disagree": 0}, "mean_difference": -0.0195, "mean_absolute_difference_as_percent_of_the_mean_size": 11.2, "mean_absolute_difference_in_changes_between_members_as_percent_of_their_mean_size": 8.8}}}, {"quantity": "the highest climb to pass the defect, in the harder direction, less the clean wall's barrier, in eV", "methods_and_checks": ["Plane-wave PAW DFT at 0 K in the DFT code. The structures are r²SCAN+rVV10's, and the other methods are single points on those, scaled to their own lattices. These barriers are for a periodic cell, and none has been checked against a measurement. In AlN eight defects' effects on one changed by 100% of their mean size, on average, in a cell of twice the area."], "members": [{"member": "−2%", "note": "At 1 of its places the flat wall was no minimum, and all or part of it moved with no barrier. The LDA's value may leave out a well halfway through the step.", "r²SCAN+rVV10": 0.448, "r²SCAN": 0.456, "PBEsol": 0.398, "LDA": 0.368, "HSE06": 0.405}, {"member": "−1%", "note": "At 2 of its places the flat wall was no minimum, and all or part of it moved with no barrier. At its lowest place the wall is partway through a step. Holding it there costs more for a larger area, so the binding depends on the defects' spacing. The LDA's value may leave out a well halfway through the step.", "r²SCAN+rVV10": 0.422, "r²SCAN": 0.369, "PBEsol": 0.413, "LDA": 0.509, "HSE06": 0.368}, {"member": "0%", "note": "At its lowest place the wall is partway through a step. Holding it there costs more for a larger area, so the binding depends on the defects' spacing. The LDA's value may leave out a well halfway through the step.", "r²SCAN+rVV10": 0.284, "r²SCAN": 0.203, "PBEsol": 0.296, "LDA": 0.461, "HSE06": 0.217}, {"member": "+1%", "note": "The LDA's value may leave out a well halfway through the step.", "r²SCAN+rVV10": 0.121, "r²SCAN": 0.085, "PBEsol": 0.121, "LDA": 0.261, "HSE06": 0.074}], "agreement": {"margin": 0.02, "all methods": {"on_each_member's_sign": {"agree": 4, "disagree": 0}, "on_each_pair's_order": {"agree": 4, "disagree": 2}}, "r²SCAN against r²SCAN+rVV10": {"on_each_member's_sign": {"agree": 4, "disagree": 0}, "on_each_pair's_order": {"agree": 6, "disagree": 0}, "mean_difference": -0.0405, "mean_absolute_difference_as_percent_of_the_mean_size": 14.0, "mean_absolute_difference_in_changes_between_members_as_percent_of_their_mean_size": 25.4}, "PBEsol against r²SCAN+rVV10": {"on_each_member's_sign": {"agree": 4, "disagree": 0}, "on_each_pair's_order": {"agree": 5, "disagree": 0, "too_close_to_tell": 1}, "mean_difference": -0.0117, "mean_absolute_difference_as_percent_of_the_mean_size": 5.6, "mean_absolute_difference_in_changes_between_members_as_percent_of_their_mean_size": 17.4}, "LDA against r²SCAN+rVV10": {"on_each_member's_sign": {"agree": 4, "disagree": 0}, "on_each_pair's_order": {"agree": 4, "disagree": 2}, "mean_difference": 0.081, "mean_absolute_difference_as_percent_of_the_mean_size": 38.0, "mean_absolute_difference_in_changes_between_members_as_percent_of_their_mean_size": 73.6}, "HSE06 against r²SCAN+rVV10": {"on_each_member's_sign": {"agree": 4, "disagree": 0}, "on_each_pair's_order": {"agree": 6, "disagree": 0}, "mean_difference": -0.0527, "mean_absolute_difference_as_percent_of_the_mean_size": 16.5, "mean_absolute_difference_in_changes_between_members_as_percent_of_their_mean_size": 7.1}}}]}